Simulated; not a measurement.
{"material": "P-3m1 CaMg₂Bi₂(0001) on R-3m Sb₂Te₃(0001)", "family": "junctions of semiconductors and insulators", "design": {"substrate": "Sb2Te3", "film": "CaMg2Bi2", "fit": 1}, "method": "One abrupt interface between two stoichiometric slabs in vacuum, at 0 K, with the film strained to the substrate. Indices are on the axes of each space group's standard setting. Each crystal was relaxed beforehand in r²SCAN+rVV10 in VASP. The learned potential PET-MAD ranked its faces and endings, and with D3 chose the arrangement, and but for magnetic metals and some other magnets set the film's thinning and inner displacements and each slab's far face, which DFT holds as they are. r²SCAN+rVV10 in our DFT code (PAW, 480 eV, dipole correction) relaxed up to 6 Å on each side of the interface, and the same atoms of each slab alone, for up to three pairs of endings. The values are those of the pair with the highest work of separation less the cost of its two cuts, which is the potential's less what the bare slabs gain in DFT. Band edges are those of the unstrained bulk crystals in HSE06, plus any spin–orbit shift, lined up by the atoms' potentials in each slab's middle, and followed to the interface along any field there. The spin–orbit shifts of Sb₂Te₃ and CaMg₂Bi₂ are HSE06's own, on that build. They're how far the whole zone's edges move, against the mean potential, when the coupling is turned on.", "check_against_measurements": {"summary": "The valence offsets were compared with published measurements on 103 pairs, whatever face was measured, and the conduction offsets on 40, many of them derived from measured gaps. They were 0.91 and 0.93 eV off (root mean square). Half of the valence offsets were within 0.38 eV, but 19 missed by over 1 eV, and the worst by 3.9 eV. Sorted afterwards, those with a face that is said to be made neutral by a partly filled plane, or with a warning of a field, did no better than predicting no change, and those with a gap of over 6 eV were about 1.2 eV off. The work and the dipole are unchecked. About a fifth of the library was added after this comparison: most of its magnets, ordered alloys and semimetals, every crystal of over 24 atoms, and those with Pr, Nd or a noble gas.", "properties": {"valence offset": {"bar": "missed, with a mean error in a change of 0.92 eV, against a bar of 0.35 and 1.76 for predicting no change", "least_change_taken_as_resolved": "0.95 eV"}, "conduction offset": {"bar": "missed, with a mean error in a change of 0.70 eV, against a bar of 0.35 and 1.42 for predicting no change", "least_change_taken_as_resolved": "0.95 eV"}}}, "known_limit": "Our DFT code often warns that a k-mesh, which is shifted off Γ, lacks the crystal's symmetry. For 107 bulk crystals with that warning, the HSE06 gaps were within 0.1 eV of VASP's. Its effect on the slabs is untested.", "warnings": ["Nothing tests how far the two crystals would react in time, or whether this interface could be grown. Other faces, endings or oxygen contents can give very different values."], "caution": "Some of these results are doubtful; see the notes after them.", "substrate": {"formula": "Sb2Te3", "space_group": "R-3m", "lattice_lengths_A": [4.282, 4.282, 31.137], "face": "(0001)", "cells_in_the_ending": 1, "outer_planes_before_relaxing": "Te, Sb at 1.7 Å", "on_the_relaxed_bare_face": "each element's outermost atom lies at a depth of 0.0 Å for Te and 1.7 Å for Sb", "hse06_gap_eV": null, "r2scan_rvv10_gap_without_spin_orbit_coupling_eV": 0.32, "spin_orbit_coupling_included": true, "bare_ionisation_energy_eV": null, "bare_electron_affinity_eV": null}, "film": {"formula": "CaMg2Bi2", "space_group": "P-3m1", "lattice_lengths_A": [4.734, 4.734, 7.651], "face": "(0001)", "cells_in_the_ending": 1, "outer_planes_before_relaxing": "Mg, Bi at 1.0 Å, Ca at 2.8 Å", "on_the_relaxed_bare_face": "each element's outermost atom lies at a depth of 0.0 Å for Mg, 0.5 Å for Bi and 2.4 Å for Ca", "note": "The lattice lengths are the unstrained crystal's, and the bare levels the strained film's.", "hse06_gap_eV": 0.5, "r2scan_rvv10_gap_without_spin_orbit_coupling_eV": 1.05, "spin_orbit_coupling_included": true, "bare_ionisation_energy_eV": 3.67, "bare_electron_affinity_eV": 3.17}, "fit": "3 cells of CaMg₂Bi₂(0001) on 4 of Sb₂Te₃(0001), with [01-10] along [1-210], in 63.5 Å² and 105 atoms; the film is strained by +4.4% and +4.4% in the plane and −2.9% along its normal", "values": {"valence_offset_eV": null, "conduction_offset_eV": null, "work_of_separation_J_per_m2": 0.43, "shortest_distance_across_A": 2.98, "interface_dipole_eV": null, "alignment": null}, "standard_errors": {"valence_offset_eV": null, "conduction_offset_eV": null, "interface_dipole_eV": null}, "definitions": {"valence_offset_eV": "The film's valence edge less the substrate's.", "conduction_offset_eV": "The film's conduction edge less the substrate's.", "work_of_separation_J_per_m2": "The energy to part the interface into two relaxed slabs, with the film still strained.", "shortest_distance_across_A": "The shortest distance between an atom of the substrate and one of the film.", "interface_dipole_eV": "How far joining raises the film's levels against the substrate's, from where a common vacuum level puts them.", "standard_errors": "Rough allowances for tied endings, a field in a slab, charge in r²SCAN's bands or a semimetal's gap on the k-mesh. They aren't statistical, and leave out the method's own error."}, "search": ["the learned potential PET-MAD, with D3's dispersion, relaxed 32 placings, and has a work of separation of 0.50 J/m² for this one", "Sb₂Te₃ ends, before relaxing and in one cell of its face, in Te, Sb at 1.7 Å", "CaMg₂Bi₂ ends, before relaxing and in one cell of its face, in Mg, Bi at 1.0 Å, Ca at 2.8 Å"], "other_endings": [], "bonding": "shortest distance across 2.98 Å (Mg–Te, the film's atom first); contacts within 1.17 times their covalent radii and 0.7 Å of both atoms' shortest: Mg–Te 4.7 per nm² at 2.98–2.99 Å", "structure": {"cell_A": [[8.564, 0.0, 0.0], [-4.282, 7.417, 0.0], [0.0, 0.0, 64.0]], "symbols": "Te Sb Te Sb Te Te Sb Te Sb Te Te Sb Te Sb Te Te Sb Te Sb Te Te Sb Te Sb Te Te Sb Te Sb Te Te Sb Te Sb Te Te Sb Te Sb Te Te Sb Te Sb Te Te Sb Te Sb Te Te Sb Te Sb Te Te Sb Te Sb Te Mg Bi Ca Bi Mg Mg Bi Ca Bi Mg Mg Bi Ca Bi Mg Mg Bi Ca Bi Mg Mg Bi Ca Bi Mg Mg Bi Ca Bi Mg Mg Bi Ca Bi Mg Mg Bi Ca Bi Mg Mg Bi Ca Bi Mg", "substrate_atoms": 60, "positions_from_the_learned_potential_A": [[0.0, 0.0, 6.71], [2.15, 1.24, 8.41], [0.0, 2.47, 10.38], [2.14, 3.71, 12.35], [2.14, 1.24, 14.05], [0.0, 2.47, 17.08], [0.0, 0.0, 18.78], [2.14, 1.24, 20.75], [-0.0, 2.47, 22.72], [2.14, 3.71, 24.43], [2.14, 1.24, 27.45], [0.0, 2.47, 29.16], [-4.26, 7.38, 31.17], [2.13, 1.23, 33.15], [0.04, 2.57, 34.84], [-2.14, 3.71, 6.71], [0.0, 4.95, 8.41], [-2.14, 6.18, 10.38], [-0.0, 7.42, 12.35], [-0.0, 4.94, 14.05], [-2.14, 6.18, 17.08], [-2.14, 3.71, 18.78], [-0.0, 4.94, 20.75], [-2.14, 6.18, 22.72], [-0.0, 7.42, 24.43], [0.0, 4.94, 27.45], [-2.14, 6.18, 29.16], [6.42, 3.71, 31.14], [0.08, 4.89, 33.07], [-2.24, 6.17, 34.83], [4.29, 0.0, 6.71], [6.43, 1.24, 8.41], [4.28, 2.47, 10.38], [6.42, 3.71, 12.35], [6.42, 1.24, 14.05], [4.28, 2.47, 17.08], [4.28, 0.0, 18.78], [6.42, 1.24, 20.75], [4.28, 2.47, 22.72], [6.42, 3.71, 24.43], [6.42, 1.24, 27.45], [4.28, 2.47, 29.16], [4.29, 0.04, 31.17], [6.33, 1.2, 33.07], [4.33, 2.39, 34.83], [2.15, 3.71, 6.71], [4.29, 4.95, 8.41], [2.14, 6.18, 10.38], [4.28, 7.42, 12.35], [4.28, 4.94, 14.05], [2.14, 6.18, 17.08], [2.14, 3.71, 18.78], [4.28, 4.94, 20.75], [2.14, 6.18, 22.72], [4.28, 7.42, 24.43], [4.28, 4.94, 27.45], [2.14, 6.18, 29.16], [2.09, 3.7, 31.17], [4.29, 5.04, 33.07], [2.14, 6.18, 34.82], [-0.7, 6.22, 57.29], [0.73, 3.75, 56.83], [2.16, 6.22, 54.94], [-0.7, 6.22, 53.17], [0.73, 3.75, 52.24], [-0.7, 6.22, 50.23], [0.73, 3.75, 49.3], [2.16, 6.22, 47.52], [-0.7, 6.22, 45.74], [0.73, 3.75, 44.81], [-0.7, 6.22, 42.8], [0.73, 3.74, 41.89], [2.16, 6.21, 40.1], [-0.67, 6.21, 38.38], [0.73, 3.73, 37.47], [-0.7, 1.28, 57.29], [-3.56, 6.22, 56.83], [2.16, 1.28, 54.94], [-0.7, 1.28, 53.17], [-3.55, 6.22, 52.24], [-0.7, 1.28, 50.23], [-3.55, 6.22, 49.3], [2.16, 1.28, 47.52], [-0.7, 1.28, 45.74], [-3.55, 6.22, 44.81], [-0.7, 1.28, 42.8], [-3.55, 6.22, 41.89], [2.16, 1.27, 40.06], [7.84, 1.24, 38.38], [-3.55, 6.22, 37.47], [3.58, 3.75, 57.29], [5.01, 1.28, 56.83], [-2.12, 3.75, 54.94], [3.59, 3.75, 53.17], [5.01, 1.28, 52.24], [3.59, 3.75, 50.23], [5.01, 1.28, 49.3], [-2.12, 3.75, 47.52], [3.59, 3.75, 45.74], [5.01, 1.28, 44.81], [3.59, 3.75, 42.8], [5.01, 1.28, 41.89], [-2.12, 3.74, 40.06], [3.57, 3.78, 38.38], [5.0, 1.27, 37.48]], "relaxed_positions_A": [[0.0, 0.0, 6.71], [2.15, 1.24, 8.41], [0.0, 2.47, 10.38], [2.14, 3.71, 12.35], [2.14, 1.24, 14.05], [0.0, 2.47, 17.08], [0.0, 0.0, 18.78], [2.14, 1.24, 20.75], [0.0, 2.47, 22.72], [2.14, 3.71, 24.43], [2.14, 1.24, 27.45], [0.0, 2.47, 29.16], [-4.25, 7.4, 31.16], [2.14, 1.23, 33.18], [0.02, 2.53, 34.87], [-2.14, 3.71, 6.71], [0.0, 4.95, 8.41], [-2.14, 6.18, 10.38], [0.0, 7.42, 12.35], [0.0, 4.94, 14.05], [-2.14, 6.18, 17.08], [-2.14, 3.71, 18.78], [0.0, 4.94, 20.75], [-2.14, 6.18, 22.72], [0.0, 7.42, 24.43], [0.0, 4.94, 27.45], [-2.14, 6.18, 29.16], [6.42, 3.71, 31.12], [0.1, 4.86, 33.07], [-2.21, 6.18, 34.87], [4.29, 0.0, 6.71], [6.43, 1.24, 8.41], [4.28, 2.47, 10.38], [6.42, 3.71, 12.35], [6.42, 1.24, 14.05], [4.28, 2.47, 17.08], [4.28, 0.0, 18.78], [6.42, 1.24, 20.75], [4.28, 2.47, 22.72], [6.42, 3.71, 24.43], [6.42, 1.24, 27.45], [4.28, 2.47, 29.16], [4.29, 0.04, 31.16], [6.31, 1.21, 33.09], [4.31, 2.44, 34.87], [2.15, 3.71, 6.71], [4.29, 4.95, 8.41], [2.14, 6.18, 10.38], [4.28, 7.42, 12.35], [4.28, 4.94, 14.05], [2.14, 6.18, 17.08], [2.14, 3.71, 18.78], [4.28, 4.94, 20.75], [2.14, 6.18, 22.72], [4.28, 7.42, 24.43], [4.28, 4.94, 27.45], [2.14, 6.18, 29.16], [2.12, 3.69, 31.15], [4.31, 5.06, 33.08], [2.13, 6.18, 34.82], [-0.7, 6.22, 57.31], [0.73, 3.75, 56.86], [2.16, 6.22, 54.96], [-0.7, 6.22, 53.19], [0.73, 3.74, 52.26], [-0.7, 6.22, 50.25], [0.73, 3.75, 49.32], [2.16, 6.22, 47.54], [-0.7, 6.22, 45.76], [0.73, 3.74, 44.83], [-0.7, 6.22, 42.82], [0.73, 3.74, 41.89], [2.15, 6.21, 40.14], [-0.67, 6.21, 38.31], [0.73, 3.73, 37.52], [-0.7, 1.27, 57.31], [-3.56, 6.22, 56.86], [2.16, 1.27, 54.96], [-0.7, 1.27, 53.19], [-3.55, 6.22, 52.26], [-0.7, 1.27, 50.25], [-3.55, 6.22, 49.32], [2.16, 1.27, 47.54], [-0.7, 1.27, 45.76], [-3.55, 6.22, 44.83], [-0.7, 1.27, 42.82], [-3.55, 6.21, 41.89], [2.16, 1.27, 40.1], [7.84, 1.24, 38.31], [-3.55, 6.22, 37.52], [3.58, 3.75, 57.31], [5.01, 1.27, 56.86], [-2.12, 3.74, 54.96], [3.58, 3.75, 53.19], [5.01, 1.27, 52.26], [3.59, 3.75, 50.25], [5.01, 1.27, 49.32], [-2.13, 3.75, 47.54], [3.58, 3.75, 45.76], [5.01, 1.27, 44.83], [3.59, 3.75, 42.82], [5.01, 1.27, 41.89], [-2.12, 3.74, 40.11], [3.57, 3.77, 38.31], [5.0, 1.26, 37.52]], "largest_force_eV_per_A": 0.015}, "notes_on_the_results": {"warnings": ["Over the whole zone, and with spin–orbit coupling, HSE06 leaves Sb₂Te₃ next to no gap, so it has no band edges to line up.", "The comparison with measurements had no search of the whole zone, and took every spin–orbit shift from r²SCAN, so it doesn't test how the edges of CaMg₂Bi₂ are found here."], "why_null": "Values of hse06_gap_eV, bare_ionisation_energy_eV, bare_electron_affinity_eV, valence_offset_eV, conduction_offset_eV, alignment and interface_dipole_eV that aren't known to be sound are left out."}, "run_times": ["structure search with the learned potential PET-MAD and D3 (105 atoms): 98 s on 16 vCPUs (Intel Xeon).", "r²SCAN+rVV10 potentials and edges of a bulk crystal in our DFT code, 2 runs (5 atoms): 5 s each on 16 vCPUs (AMD EPYC).", "HSE06 band edges of a bulk crystal in our DFT code, 2 runs (5 atoms): 10 to 15 s each on 16 vCPUs (AMD EPYC).", "r²SCAN+rVV10 relaxation of a slab in our DFT code, 3 runs (45 to 105 atoms): 45 to 352 s each on 16 vCPUs (Intel Xeon).", "r²SCAN+rVV10 single point of a slab in our DFT code, 3 runs (45 to 105 atoms): 22 to 230 s each on 16 vCPUs (AMD EPYC).", "HSE06 band edges of Sb₂Te₃, at listed points and over the zone, in our DFT code (5 atoms): 10 s on 16 vCPUs (AMD EPYC).", "HSE06 band edges of Sb₂Te₃ over the zone, without and with spin–orbit coupling, each started from r²SCAN, in our DFT code (5 atoms): 398 s on 16 vCPUs (Intel Xeon).", "HSE06 band edges of CaMg₂Bi₂, at listed points and over the zone, in our DFT code (5 atoms): 13 s on 16 vCPUs (AMD EPYC).", "HSE06 band edges of CaMg₂Bi₂ over the zone, without and with spin–orbit coupling, each started from r²SCAN, in our DFT code (5 atoms): 109 s on 16 vCPUs (Intel Xeon)."]}